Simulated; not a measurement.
{"formula": "GdNpO4", "space_group": "I4_1/amd", "property": "a calculation that gave no result", "of": {"calculation": "relaxation and ground state"}, "method": {"name": "r²SCAN", "program": "dft"}, "structure": {"left_out_as_possibly_compressed": true, "relaxed_in": null, "starting_structure": "a guess, made by putting other elements into another crystal's structure, and relaxing or resizing it with learned potentials"}, "notes_on_the_results": {"notes": ["The electrons settled in another state when the bands were calculated."]}, "run_times": {"relaxation_and_ground_state": ["The learned potential PET-OMat, first guess at the structure, which DFT may not use (12 atoms): 12 s on 4 vCPUs (AMD EPYC).", "r²SCAN single point, 7 runs (12 atoms, spin-polarised): from 29 s to 92 s (both of those: 147 k-points, light settings) on 4 vCPUs (Intel Xeon), summing to 6.3 min.", "r²SCAN single point, 27 runs (spin-polarised): from 13 s to 3.3 min (both of those: 24 atoms, 64 k-points, light settings) on 16 vCPUs, summing to 34 min.", "r²SCAN relaxation, 9 runs (spin-polarised): from 48 s (12 atoms, 245 k-points, 6 steps) to 20 min (24 atoms, 60 k-points, 22 steps) on 16 vCPUs, summing to 60 min.", "r²SCAN single point with band energies, 4 runs (24 atoms, 120 k-points, bands at 121 k-points, spin-polarised): 1.8 to 2.1 min each on 16 vCPUs (Intel Xeon), summing to 7.8 min.", "r²SCAN single point with band energies (24 atoms, 120 k-points, bands at 121 k-points, spin-polarised): 2.3 min on 32 vCPUs (Intel Xeon).", "Together these used 29 vCPU-hours."]}}